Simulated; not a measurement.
{"subject": "Diffusion of the Ru vacancy along the Σ3 (111)[1-10] symmetric tilt boundary of RuAl (CsCl type)", "series": ["Vacancies, alone or with a guest, diffusing along the Σ3 (111)[1-10] symmetric tilt boundary of RuAl (CsCl type), in which the moving element changes", "Diffusion of the Ru vacancy along grain boundaries of RuAl (CsCl type), in which the boundary changes"], "method": "Plane-wave PAW r²SCAN, at a cutoff of 450 eV, with no spin–orbit coupling, zero-point energy, tunnelling or entropy. The periodic cell has 112 sites and one defect, 8.4 Å from its images. Its size is fixed, as are the atoms at its second boundary, 12.5 Å away. The perfect crystal's cell has 128 sites, and meshes that are about as dense. A learned potential proposed the defect's forms and the hops between them, some of several atoms at once, within about 4.5 Å of the boundary. An optimiser of ours then relaxed on r²SCAN's forces the forms that might be lowest, and the forms and saddles of the lowest routes, aiming at 0.03 eV/Å, on 6 k-points and with a Gaussian smearing of 0.25 eV. Those runs had no spin. Each relaxed hop was traced from end to end, in steps that move no atom by more than about 1 Å, so a short one may have no points but its ends and its top. No frequencies were calculated. Each energy is a single point on 39 k-points, with a search for lower electronic states, extrapolated from a smearing of 0.15 eV. There the program solves a few k-points and interpolates to the rest, and the search's trials take a coarser mesh. The other methods are such single points on r²SCAN's deciding structures, on 39 k-points, scaled to their own volume of RuAl: PBEsol (360 eV, lengths × 0.9975) and RPBE (360 eV, lengths × 1.0131). Lengths, charges and moments are r²SCAN's. A route is a chain of hops that carries the defect on without end, at least partly along the named direction, and its migration barrier is its highest point over that defect's lowest form. Either element could hop into the vacancy, making antisites near it (up to three in the search's starts), so the defect is any such group that lacks one Ru atom, and it travels whole. Routes that need a second vacancy are left out. The clean boundary has the crystal's composition, and a strongly bound defect may mean that a real one doesn't. Each migration barrier counts from the lowest state in its own cell, so where the boundary binds the mover it can have a higher one than the crystal and still carry more.", "known_errors": "In random cases without a gap, a second search, twice as hard and on another potential, changed the easiest direction's value by 0.03 eV on average (2% of the mean value), and by over 0.1 eV in 4 of 32, and the other direction's by 0.02 eV on average (1% of the mean value), and by over 0.1 eV in 3 of 32. In tests, mostly of metals' grain boundaries, a new search in a cell of about twice the area changed the easiest direction's value by 0.15 eV on average (8% of the mean value), and by over 0.1 eV in 7 of 12, and the other direction's by 0.13 eV on average (6% of the mean value), and by over 0.1 eV in 3 of 11. One ordered boundary or interface at 0 K isn't a real one, which is more disordered and has many routes. ", "lab_check": "Too few measurements could be compared to pass or fail our migration barriers in conducting compounds. The mean error of r²SCAN was 1.56 eV for 3 loosely measured activation energies of guests in films of TiN (205% of their size, with all of ours too high). Such measurements disagree widely, and a film may have open gaps between its grains.", "clean_boundary": {"method": "r²SCAN", "crystal": "CsCl type", "sigma": 3, "disorientation_deg": 60.0, "energy_J_m2": 1.557, "excess_volume_A": 0.43, "roomiest_hole_radius_A": 2.08, "roomiest_hole_radius_in_the_bulk_A": 1.67, "repeat_in_coincidence_cells": 1, "found_by": "A search of 1,140 trials on interatomic potentials, ranked by the learned PET-MAD, varied the grains' slide, the boundary's number of atoms and its repeat, at the crystal's composition. r²SCAN relaxed the lowest candidates, and this is the lowest of those that ended soundly, or the simplest that ties with it."}, "in_the_perfect_crystal": [{"defect": "the Ru vacancy", "searched": {"PET-MAD": {"starts": 131, "forms": 74, "paths": 24}, "r²SCAN": {"forms": 8, "paths": 1}}, "forms": [{"form": "A", "emptiest_Ru_site_before_it_was_emptied": {"neighbours_A": {"Al": [2.58, 2.58, 2.58, 2.58, 2.58, 2.58, 2.58, 2.58], "Ru": [2.98, 2.98, 2.98, 2.98, 2.98, 2.98]}, "next_atom_beyond_those_A": 4.22, "Voronoi_volume_A3": 13.3}, "nearest_atom_to_that_site_now_A": 2.6, "over_the_lowest_form_eV": {"r²SCAN": 0.0}}, {"form": "B", "antisites": ["Al on Ru, 4.2 Å from the empty site", "Ru on Al, 2.6 Å from the empty site"], "element_of_the_empty_site": "Ru", "emptiest_Ru_site_before_it_was_emptied": {"neighbours_A": {"Al": [2.58, 2.58, 2.58, 2.58, 2.58, 2.58, 2.58, 2.58], "Ru": [2.98, 2.98, 2.98, 2.98, 2.98, 2.98]}, "next_atom_beyond_those_A": 4.22, "Voronoi_volume_A3": 13.3}, "nearest_atom_to_that_site_now_A": 2.35, "over_the_lowest_form_eV": {"r²SCAN": 1.75}}, {"form": "C", "antisites": ["Al on Ru, 3.0 Å from the empty site", "Ru on Al, 4.9 Å from the empty site"], "element_of_the_empty_site": "Ru", "emptiest_Ru_site_before_it_was_emptied": {"neighbours_A": {"Al": [2.58, 2.58, 2.58, 2.58, 2.58, 2.58, 2.58, 2.58], "Ru": [2.98, 2.98, 2.98, 2.98, 2.98, 2.98]}, "next_atom_beyond_those_A": 4.22, "Voronoi_volume_A3": 13.3}, "nearest_atom_to_that_site_now_A": 2.6, "over_the_lowest_form_eV": {"r²SCAN": 1.79}}, {"form": "D", "antisites": ["Al on Ru, 3.0 Å from the empty site", "Ru on Al, 2.6 Å from the empty site"], "element_of_the_empty_site": "Ru", "emptiest_Ru_site_before_it_was_emptied": {"neighbours_A": {"Al": [2.58, 2.58, 2.58, 2.58, 2.58, 2.58, 2.58, 2.58], "Ru": [2.98, 2.98, 2.98, 2.98, 2.98, 2.98]}, "next_atom_beyond_those_A": 4.22, "Voronoi_volume_A3": 13.3}, "nearest_atom_to_that_site_now_A": 2.43, "over_the_lowest_form_eV": {"r²SCAN": 1.82}}, {"form": "E", "antisites": ["Al on Ru, 3.0 Å from the empty site", "Ru on Al, 2.6 Å from the empty site"], "element_of_the_empty_site": "Ru", "emptiest_Ru_site_before_it_was_emptied": {"neighbours_A": {"Al": [2.58, 2.58, 2.58, 2.58, 2.58, 2.58, 2.58, 2.58], "Ru": [2.98, 2.98, 2.98, 2.98, 2.98, 2.98]}, "next_atom_beyond_those_A": 4.22, "Voronoi_volume_A3": 13.3}, "nearest_atom_to_that_site_now_A": 2.35, "over_the_lowest_form_eV": {"r²SCAN": 1.84}}, {"form": "F", "antisites": ["Al on Ru, 5.2 Å from the empty site", "Ru on Al, 4.9 Å from the empty site"], "element_of_the_empty_site": "Ru", "emptiest_Ru_site_before_it_was_emptied": {"neighbours_A": {"Al": [2.58, 2.58, 2.58, 2.58, 2.58, 2.58, 2.58, 2.58], "Ru": [2.98, 2.98, 2.98, 2.98, 2.98, 2.98]}, "next_atom_beyond_those_A": 4.22, "Voronoi_volume_A3": 13.3}, "nearest_atom_to_that_site_now_A": 2.41, "over_the_lowest_form_eV": {"r²SCAN": 1.91}}, {"form": "G", "antisites": ["Al on Ru, 5.2 Å from the empty site", "Ru on Al, 2.6 Å from the empty site"], "element_of_the_empty_site": "Ru", "emptiest_Ru_site_before_it_was_emptied": {"neighbours_A": {"Al": [2.58, 2.58, 2.58, 2.58, 2.58, 2.58, 2.58, 2.58], "Ru": [2.98, 2.98, 2.98, 2.98, 2.98, 2.98]}, "next_atom_beyond_those_A": 4.22, "Voronoi_volume_A3": 13.3}, "nearest_atom_to_that_site_now_A": 2.3, "over_the_lowest_form_eV": {"r²SCAN": 1.95}}, {"form": "H", "antisites": ["Al on Ru, 5.2 Å from the empty site", "Ru on Al, 2.6 Å from the empty site"], "element_of_the_empty_site": "Ru", "emptiest_Ru_site_before_it_was_emptied": {"neighbours_A": {"Al": [2.58, 2.58, 2.58, 2.58, 2.58, 2.58, 2.58, 2.58], "Ru": [2.98, 2.98, 2.98, 2.98, 2.98, 2.98]}, "next_atom_beyond_those_A": 4.22, "Voronoi_volume_A3": 13.3}, "nearest_atom_to_that_site_now_A": 2.32, "over_the_lowest_form_eV": {"r²SCAN": 2.03}}], "main_hops": [{"hop": 1, "between_forms": ["A", "A"], "atoms_that_move_A": [["Ru", 2.97]], "Ru_at_the_top": {"neighbours_A": {"Al": [2.38, 2.38, 2.38, 2.38]}, "next_atom_beyond_those_A": 3.29, "Voronoi_volume_A3": 17.7, "Bader_charge_e": -1.57}, "top_over_its_two_ends_eV": {"r²SCAN": [2.11, 2.11]}, "top_over_the_lowest_form_eV": {"r²SCAN": 2.11}}], "lowest_route_in_any_direction": {"hops_in_a_repeat": 1, "repeat_A": 2.98, "highest_hop": 1, "migration_barrier_eV": {"r²SCAN": 2.11, "PBEsol": 2.19, "RPBE": 1.96}}}], "at_the_boundary": [{"defect": "the Ru vacancy", "searched": {"PET-MAD": {"starts": 719, "forms": 254, "paths": 321}, "r²SCAN": {"forms": 8, "paths": 2}}, "forms": [{"form": "A", "emptiest_Ru_site_before_it_was_emptied": {"height_A": 1.16, "neighbours_A": {"Ru": [2.32, 2.83, 2.83, 2.83], "Al": [2.56, 2.56, 2.56, 2.6, 2.7, 2.7, 2.7]}, "next_atom_beyond_those_A": 3.96, "Voronoi_volume_A3": 13.6}, "nearest_atom_to_that_site_now_A": 1.73, "over_the_lowest_form_eV": {"r²SCAN": 0.0}}, {"form": "B", "emptiest_Ru_site_before_it_was_emptied": {"height_A": 2.61, "neighbours_A": {"Al": [2.52, 2.52, 2.52, 2.61, 2.69, 2.69, 2.69, 2.76], "Ru": [2.83, 2.83, 2.83, 3.08, 3.08, 3.08]}, "next_atom_beyond_those_A": 4.22, "Voronoi_volume_A3": 13.5}, "nearest_atom_to_that_site_now_A": 2.36, "over_the_lowest_form_eV": {"r²SCAN": 0.49}}, {"form": "C", "emptiest_Ru_site_before_it_was_emptied": {"height_A": 4.49, "neighbours_A": {"Al": [2.53, 2.54, 2.54, 2.54, 2.59, 2.59, 2.59, 2.63], "Ru": [3.0, 3.0, 3.0, 3.08, 3.08, 3.08]}, "next_atom_beyond_those_A": 4.12, "Voronoi_volume_A3": 13.3}, "nearest_atom_to_that_site_now_A": 2.45, "over_the_lowest_form_eV": {"r²SCAN": 0.59}}, {"form": "D", "antisites": ["Al on Ru, 4.8 Å from the empty site", "Ru on Al, 2.7 Å from the empty site"], "element_of_the_empty_site": "Ru", "emptiest_Ru_site_before_it_was_emptied": {"height_A": 1.16, "neighbours_A": {"Ru": [2.32, 2.83, 2.83, 2.83], "Al": [2.56, 2.56, 2.56, 2.6, 2.7, 2.7, 2.7]}, "next_atom_beyond_those_A": 3.96, "Voronoi_volume_A3": 13.6}, "nearest_atom_to_that_site_now_A": 1.94, "over_the_lowest_form_eV": {"r²SCAN": 0.87}}, {"form": "E", "antisites": ["Al on Ru, 4.2 Å from the empty site"], "atoms_between_sites": ["Ru"], "element_of_the_empty_site": "Ru", "emptiest_Ru_site_before_it_was_emptied": {"height_A": 1.16, "neighbours_A": {"Ru": [2.32, 2.83, 2.83, 2.83], "Al": [2.56, 2.56, 2.56, 2.6, 2.7, 2.7, 2.7]}, "next_atom_beyond_those_A": 3.96, "Voronoi_volume_A3": 13.6}, "nearest_atom_to_that_site_now_A": 1.88, "over_the_lowest_form_eV": {"r²SCAN": 0.92}}, {"form": "F", "antisites": ["Al on Ru, 4.2 Å from the empty site"], "atoms_between_sites": ["Ru"], "element_of_the_empty_site": "Ru", "emptiest_Ru_site_before_it_was_emptied": {"height_A": 1.16, "neighbours_A": {"Ru": [2.32, 2.83, 2.83, 2.83], "Al": [2.56, 2.56, 2.56, 2.6, 2.7, 2.7, 2.7]}, "next_atom_beyond_those_A": 3.96, "Voronoi_volume_A3": 13.6}, "nearest_atom_to_that_site_now_A": 1.83, "host_atoms_well_off_their_sites": 1, "over_the_lowest_form_eV": {"r²SCAN": 0.96}}, {"form": "G", "antisites": ["Al on Ru, 4.2 Å from the empty site", "Ru on Al, 2.7 Å from the empty site"], "element_of_the_empty_site": "Ru", "emptiest_Ru_site_before_it_was_emptied": {"height_A": 1.16, "neighbours_A": {"Ru": [2.32, 2.83, 2.83, 2.83], "Al": [2.56, 2.56, 2.56, 2.6, 2.7, 2.7, 2.7]}, "next_atom_beyond_those_A": 3.96, "Voronoi_volume_A3": 13.6}, "nearest_atom_to_that_site_now_A": 1.96, "over_the_lowest_form_eV": {"r²SCAN": 0.99}}, {"form": "H", "antisites": ["Al on Ru, 4.8 Å from the empty site", "Ru on Al, 5.0 Å from the empty site"], "element_of_the_empty_site": "Ru", "emptiest_Ru_site_before_it_was_emptied": {"height_A": 1.16, "neighbours_A": {"Ru": [2.32, 2.83, 2.83, 2.83], "Al": [2.56, 2.56, 2.56, 2.6, 2.7, 2.7, 2.7]}, "next_atom_beyond_those_A": 3.96, "Voronoi_volume_A3": 13.6}, "nearest_atom_to_that_site_now_A": 1.74, "over_the_lowest_form_eV": {"r²SCAN": 1.07}}], "main_hops": [{"hop": 1, "between_forms": ["A", "B"], "atoms_that_move_A": [["Ru", 2.88]], "Ru_at_the_top": {"height_A": 1.73, "neighbours_A": {"Al": [2.35, 2.35, 2.43, 2.48], "Ru": [2.54]}, "next_atom_beyond_those_A": 3.09, "Voronoi_volume_A3": 16.5, "Bader_charge_e": -1.6}, "top_over_its_two_ends_eV": {"r²SCAN": [1.96, 1.46]}, "top_over_the_lowest_form_eV": {"r²SCAN": 1.96}}], "lowest_route_along_[1-10]": {"hops_in_a_repeat": 2, "repeat_A": {"[1-10]": 2.11, "[11-2]": 3.65}, "highest_hop": 1, "migration_barrier_eV": {"r²SCAN": 1.96, "PBEsol": 2.17, "RPBE": 1.89}}, "lowest_route_along_[11-2]": {"hops_in_a_repeat": 2, "repeat_A": {"[1-10]": 2.11, "[11-2]": 3.65}, "highest_hop": 1, "migration_barrier_eV": {"r²SCAN": 1.96, "PBEsol": 2.17, "RPBE": 1.89}}}], "result": {"in the perfect crystal": {"migration_barrier_eV": {"r²SCAN": 2.11, "PBEsol": 2.19, "RPBE": 1.96}}, "along [1-10]": {"migration_barrier_eV": {"r²SCAN": 1.96, "PBEsol": 2.17, "RPBE": 1.89}}, "along [11-2]": {"migration_barrier_eV": {"r²SCAN": 1.96, "PBEsol": 2.17, "RPBE": 1.89}}, "easiest_top_over_the_lowest_state_in_the_perfect_crystal_eV": {"r²SCAN": 1.3, "PBEsol": 1.39, "RPBE": 1.26}, "easiest_direction_less_the_perfect_crystal_eV": {"r²SCAN": -0.15, "PBEsol": -0.02, "RPBE": -0.07}, "with_the_segregation_energy_counted": {"about": "That difference plus the segregation energy is the change in the activation energy of the flux that this defect carries, while it's dilute and in equilibrium with the perfect crystal. A strongly bound one soon fills its sites, and then gains less. Another defect may carry more.", "easiest_direction_less_the_perfect_crystal_eV": {"r²SCAN": -0.81, "PBEsol": -0.8, "RPBE": -0.71}, "agreement": "The methods agree on the sign. In r²SCAN, PBEsol and RPBE that flux has a lower activation energy along the boundary. They span 0.10 eV, or 12% of the largest."}, "log10_rates": {"about": "The common logarithm of (kT/h) exp(−E/kT), per second, with that migration barrier as E. The prefactor is assumed, and entropies and correlation are left out, so it may be off by a few powers of ten. It's for a defect that is already there.", "at_100_C": {"easiest direction": {"r²SCAN": -13.6, "PBEsol": -16.4, "RPBE": -12.6, "spread": 3.8}, "perfect crystal": {"r²SCAN": -15.6, "PBEsol": -16.7, "RPBE": -13.6, "spread": 3.1}}, "at_400_C": {"easiest direction": {"r²SCAN": -1.5, "PBEsol": -3.1, "RPBE": -1.0, "spread": 2.1}, "perfect crystal": {"r²SCAN": -2.7, "PBEsol": -3.2, "RPBE": -1.5, "spread": 1.7}}}}, "structures": {"of": "the Ru vacancy, at the boundary, relaxed in r²SCAN", "cell_A": [[8.4373, 0.0, 0.0], [4.2186, 7.3069, 0.0], [0.0, 0.0, 24.9677]], "boundary_at_z_A": 12.48, "symbols": "Al Al Al Al Al Al Al Al Al Al Al Al Ru Ru Ru Ru Ru Ru Ru Ru Al Al Al Al Al Al Al Al Al Al Al Al Al Al Al Al Al Al Al Al Al Al Al Al Al Al Al Al Al Al Al Al Al Al Al Al Al Al Al Al Al Al Al Al Ru Ru Ru Ru Ru Ru Ru Ru Ru Ru Ru Ru Ru Ru Ru Ru Ru Ru Ru Ru Ru Ru Ru Ru Ru Ru Ru Ru Ru Ru Ru Ru Ru Ru Ru Ru Ru Ru Ru Ru Ru Ru Ru Ru Ru Ru Ru", "lowest_form_A": [[4.22, 1.22, 0.0], [2.11, 2.44, 1.96], [2.11, 2.44, 23.01], [6.33, 4.87, 0.0], [4.22, 6.09, 1.96], [4.22, 6.09, 23.01], [8.44, 1.22, 0.0], [6.33, 2.44, 1.96], [6.33, 2.44, 23.01], [10.55, 4.87, 0.0], [8.44, 6.09, 1.96], [8.44, 6.09, 23.01], [2.11, 0.0, 1.16], [2.11, 0.0, 23.81], [4.22, 3.65, 1.16], [4.22, 3.65, 23.81], [6.33, 0.0, 1.16], [6.33, 0.0, 23.81], [8.44, 3.65, 1.16], [8.44, 3.65, 23.81], [2.11, -0.0, 3.78], [4.22, 1.22, 5.4], [2.11, 2.43, 7.15], [2.11, 0.0, 8.89], [4.12, 1.16, 10.64], [2.11, 2.48, 12.49], [4.12, 1.16, 14.34], [2.11, 0.0, 15.98], [2.11, 2.44, 17.81], [4.21, 1.21, 19.57], [2.11, -0.0, 21.17], [4.22, 3.65, 3.77], [6.33, 4.87, 5.4], [4.22, 6.09, 7.15], [4.23, 3.65, 8.75], [6.33, 4.99, 10.64], [4.18, 6.07, 12.49], [6.33, 4.98, 14.34], [4.22, 3.65, 16.22], [4.22, 6.09, 17.81], [6.33, 4.88, 19.57], [4.22, 3.65, 21.2], [6.33, 0.0, 3.77], [8.44, 1.22, 5.4], [6.33, 2.44, 7.17], [6.33, 0.02, 8.75], [8.54, 1.16, 10.64], [6.33, 2.44, 12.49], [8.53, 1.16, 14.34], [6.33, 0.01, 16.22], [6.33, 2.44, 17.8], [8.44, 1.21, 19.57], [6.33, 0.0, 21.2], [8.43, 3.65, 3.77], [10.55, 4.87, 5.39], [8.43, 6.09, 7.15], [8.42, 3.65, 8.75], [10.55, 4.87, 10.56], [8.48, 6.07, 12.49], [10.55, 4.87, 14.41], [8.43, 3.65, 16.22], [8.44, 6.09, 17.81], [10.55, 4.87, 19.58], [8.43, 3.65, 21.2], [4.22, 1.22, 2.62], [2.11, 2.43, 4.51], [2.11, 0.0, 6.3], [4.2, 1.21, 8.07], [2.11, 2.46, 9.9], [2.11, -0.0, 13.05], [2.11, 2.46, 15.08], [4.2, 1.21, 16.91], [2.11, 0.0, 18.64], [2.11, 2.43, 20.46], [4.22, 1.22, 22.34], [6.33, 4.87, 2.62], [4.22, 6.09, 4.51], [4.22, 3.65, 6.27], [6.33, 4.89, 8.07], [4.2, 6.08, 9.9], [4.25, 3.64, 11.33], [4.25, 3.64, 13.64], [4.2, 6.08, 15.08], [6.33, 4.9, 16.91], [4.22, 3.65, 18.7], [4.22, 6.09, 20.46], [6.33, 4.87, 22.34], [8.44, 1.22, 2.62], [6.33, 2.43, 4.51], [6.33, 0.0, 6.27], [8.46, 1.21, 8.07], [6.33, 2.44, 9.96], [6.33, 0.03, 11.33], [6.33, 0.04, 13.65], [6.33, 2.44, 15.03], [8.46, 1.21, 16.91], [6.33, 0.0, 18.7], [6.33, 2.43, 20.45], [8.44, 1.22, 22.34], [10.55, 4.87, 2.63], [8.44, 6.09, 4.51], [8.44, 3.65, 6.27], [10.55, 4.87, 8.02], [8.46, 6.08, 9.9], [8.41, 3.64, 11.33], [8.4, 3.64, 13.65], [8.46, 6.08, 15.08], [10.55, 4.87, 16.95], [8.43, 3.65, 18.7], [8.44, 6.09, 20.46], [10.55, 4.87, 22.34]], "top_of_the_easiest_route_A": [[4.22, 1.22, 0.0], [2.11, 2.44, 1.96], [2.11, 2.44, 23.01], [6.33, 4.87, 0.0], [4.22, 6.09, 1.96], [4.22, 6.09, 23.01], [8.44, 1.22, 0.0], [6.33, 2.44, 1.96], [6.33, 2.44, 23.01], [10.55, 4.87, 0.0], [8.44, 6.09, 1.96], [8.44, 6.09, 23.01], [2.11, 0.0, 1.16], [2.11, 0.0, 23.81], [4.22, 3.65, 1.16], [4.22, 3.65, 23.81], [6.33, 0.0, 1.16], [6.33, 0.0, 23.81], [8.44, 3.65, 1.16], [8.44, 3.65, 23.81], [2.11, -0.01, 3.76], [4.22, 1.21, 5.39], [2.11, 2.41, 7.06], [2.11, -0.14, 8.73], [4.45, 1.17, 10.57], [2.11, 2.72, 12.72], [4.08, 1.2, 14.39], [2.11, 0.01, 16.05], [2.11, 2.45, 17.86], [4.21, 1.23, 19.59], [2.11, 0.01, 21.19], [4.22, 3.65, 3.76], [6.33, 4.86, 5.36], [4.23, 6.08, 7.13], [4.24, 3.66, 8.75], [6.33, 4.87, 10.57], [4.21, 6.05, 12.5], [6.33, 5.06, 14.35], [4.23, 3.67, 16.24], [4.22, 6.1, 17.83], [6.33, 4.89, 19.58], [4.22, 3.66, 21.21], [6.33, -0.01, 3.77], [8.43, 1.21, 5.39], [6.33, 2.4, 7.12], [6.33, -0.01, 8.81], [8.2, 1.17, 10.57], [6.33, 2.43, 12.37], [8.57, 1.2, 14.4], [6.33, 0.02, 16.29], [6.33, 2.45, 17.82], [8.44, 1.23, 19.59], [6.33, 0.01, 21.22], [8.44, 3.65, 3.76], [10.55, 4.86, 5.37], [8.43, 6.08, 7.13], [8.41, 3.66, 8.75], [10.55, 4.82, 10.55], [8.45, 6.05, 12.5], [10.55, 4.89, 14.47], [8.43, 3.67, 16.24], [8.43, 6.1, 17.83], [10.55, 4.88, 19.61], [8.43, 3.66, 21.21], [4.22, 1.21, 2.62], [2.11, 2.42, 4.48], [2.11, -0.01, 6.25], [4.18, 1.2, 8.06], [2.11, 1.3, 10.75], [2.11, 0.13, 13.01], [2.11, 2.49, 15.2], [4.2, 1.23, 16.95], [2.11, 0.01, 18.67], [2.11, 2.44, 20.47], [4.22, 1.22, 22.35], [6.33, 4.87, 2.62], [4.21, 6.08, 4.5], [4.21, 3.65, 6.26], [6.33, 4.83, 7.98], [4.26, 6.09, 9.89], [4.14, 3.56, 11.33], [4.3, 3.66, 13.67], [4.19, 6.12, 15.1], [6.33, 4.9, 16.92], [4.23, 3.67, 18.72], [4.22, 6.1, 20.47], [6.33, 4.88, 22.35], [8.44, 1.21, 2.61], [6.33, 2.42, 4.5], [6.33, -0.01, 6.28], [8.48, 1.2, 8.06], [6.33, 2.48, 9.77], [6.33, -0.09, 11.45], [6.33, 0.08, 13.75], [6.33, 2.42, 14.98], [8.45, 1.23, 16.95], [6.33, 0.02, 18.74], [6.33, 2.45, 20.47], [8.44, 1.22, 22.35], [10.55, 4.87, 2.61], [8.44, 6.08, 4.5], [8.45, 3.65, 6.26], [10.55, 4.85, 8.04], [8.39, 6.09, 9.89], [8.52, 3.56, 11.33], [8.35, 3.66, 13.67], [8.46, 6.12, 15.1], [10.55, 4.89, 16.99], [8.43, 3.67, 18.72], [8.44, 6.1, 20.47], [10.55, 4.87, 22.34]]}, "run_times": ["search for forms and paths on the learned potential PET-MAD (111 atoms): 2,204 s on 16 vCPUs (AMD EPYC).", "r²SCAN relaxations of forms, paths and saddles in the DFT code, 13 runs (111 to 127 atoms): 150 to 617 s each on 8 vCPUs (AMD EPYC).", "search for forms and paths on the learned potential PET-MAD, 6 runs (111 to 127 atoms): 3 to 650 s each on 8 vCPUs (AMD EPYC, Intel Xeon).", "r²SCAN single point, with a search for lower electronic states, in the DFT code, 9 runs (111 to 112 atoms): 445 to 626 s each on 8 vCPUs (AMD EPYC).", "r²SCAN single point, with a search for lower electronic states, in the DFT code, in which at least one calculation stopped for want of memory (111 atoms): 548 s on 8 vCPUs (AMD EPYC).", "r²SCAN single point, with a search for lower electronic states, in the DFT code, 11 runs (111 to 128 atoms): 28 to 44 s each on one H200.", "PBEsol stresses of the perfect crystal, for its lattice, in the DFT code (2 atoms): 5 s on 16 vCPUs (AMD EPYC).", "PBEsol single point, with a search for lower electronic states, in the DFT code, 3 runs (111 to 112 atoms): 186 to 267 s each on 8 vCPUs (AMD EPYC).", "RPBE stresses of the perfect crystal, for its lattice, in the DFT code (2 atoms): 5 s on 16 vCPUs (AMD EPYC).", "RPBE single point, with a search for lower electronic states, in the DFT code, 3 runs (111 to 112 atoms): 198 to 218 s each on 8 vCPUs (AMD EPYC).", "PBEsol single point, with a search for lower electronic states, in the DFT code, 3 runs (127 to 128 atoms): 17 to 19 s each on one H200.", "RPBE single point, with a search for lower electronic states, in the DFT code, 3 runs (127 to 128 atoms): 17 to 22 s each on one H200."]}